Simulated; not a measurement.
{"formula": "Li2MgPd2In2", "space_group": "R-3m", "property": "orbital make-up of the electronic states", "method": {"name": "r²SCAN, with Löwdin's projections of the states", "program": "our DFT code", "known_error": "In our tests on 61 crystals, our DFT code and VASP agreed within 0.05 eV on a centre and 1 point on a share nine times in ten, but another choice of orbitals often changes a share by 10 to 60% of itself, and typically moves a centre by 0.1 eV, or by 0.3 for an early metal's d and 0.7 for a metal's p."}, "notes": ["Our DFT code projects the states on free atoms' orbitals, made orthogonal by Löwdin's method, and our own script averages over energy, so counts and shares are approximate.", "A shell's centre is the mean energy of the middle 80% of its filled states, over all its element's atoms, and its marks are the means around their 10% and 90% points. Its count includes its share of the bonds, so a formally empty shell has one too.", "Energies are from the Fermi level, and states are counted down to −12 eV, or −17 for In 5s and In 5p. A shell may have gaps between its marks, so its centre is a mean and needn't be a level. Weight in a distant band can pull a mark far out, and the centre too.", "Densities of states are of both spins, and are converged to about 5%, except beside narrow peaks and in dips. Those at the Fermi level are averaged over about 0.1 eV, so beside a steep edge they take in its tail.", "The rest of the states lies in shells that aren't named, such as most elements' outer s, or in no orbital, as between the atoms. Most metals' empty p shells aren't projected on, so their neighbours' counts and shares take in part of that weight.", "These states are calculated without spin–orbit coupling, which would split In 5p."], "structure": {"cell": {"a": 4.533, "c": 20.068}, "sites": [["Li", "6c", 0, 0, 0.1489], ["Mg", "3a", 0, 0, 0], ["Pd", "6c", 0, 0, 0.2854], ["In", "6c", 0, 0, 0.4236]], "relaxed_in": "r²SCAN", "starting_structure": "a guess, made by putting other elements into another crystal's structure, and relaxing or resizing it with learned potentials"}, "values": {"filled_shells": {"Pd 4d": {"electrons_per_atom": 9.5, "centre_eV": -3.15, "lower_mark_eV": -4.3, "upper_mark_eV": -2.1}, "In 5s": {"electrons_per_atom": 1.3, "centre_eV": -5.82, "lower_mark_eV": -7.7, "upper_mark_eV": -1.5}, "In 5p": {"electrons_per_atom": 2.6, "centre_eV": -2.56, "lower_mark_eV": -5.3, "upper_mark_eV": -0.4}}, "states_at_the_fermi_level_per_eV_per_atom": 0.28, "mean_states_per_eV_per_atom_in_ranges_from_the_fermi_level": {"−1.5 to 0 eV": 0.34, "−0.3 to 0 eV": 0.29, "0 to 0.3 eV": 0.29, "0 to 1.5 eV": 0.25}, "shares_at_the_fermi_level_percent": {"In 5p": 57, "Pd 4d": 17, "In 5s": 8, "the rest": 19}, "states_at_the_fermi_level_per_eV_per_atom_of_its_element": {"Pd 4d": 0.16, "In 5s": 0.075, "In 5p": 0.55}}, "ground_state": {"method": "r²SCAN", "program": "our DFT code", "energy_above_hull_meV_per_atom": 0, "magnetic_order": "none"}, "notes_on_the_results": {"notes": ["Within 1.5 eV of the Fermi level the density of states, per eV and atom and averaged over about 0.1 eV, is highest (0.40) at the lower end of that range. Within 1.5 eV of the Fermi level it is lowest (0.18) at the upper end of that range."]}, "run_times": {"this_property": ["Our DFT code, r²SCAN single point with density of states (7 atoms, 9×9×9 k-mesh, 17×17×17 k-mesh for the density of states): 28 s on 16 vCPUs (Intel Xeon)."]}}